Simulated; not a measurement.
{"material": "a (110) superlattice of perovskite SrTiO₃ and LaAlO₃, with 3 and 1 planes of cations in turn, stress-free", "wanted": "its energy against competing phases", "series": ["a (110) superlattice of perovskite SrTiO₃ and another oxide, with 3 and 1 planes of cations in turn, stress-free: that oxide changes", "a (hkl) superlattice of perovskite SrTiO₃ and LaAlO₃, with 3 and 1 planes of cations in turn, stress-free: the layers' plane changes", "a (110) superlattice of perovskite SrTiO₃ and LaAlO₃, stress-free: the number of planes of each changes"], "method": "Plane-wave PAW DFT in VASP 6.6.1 (a patched build, r10), at 0 K and without spin, in a neutral periodic cell, Sr₆La₂Ti₆Al₂O₂₄. It has a cutoff of 600 eV, mostly the GW potentials, a correction for Pulay stress, and 8 k-points, moved a quarter of a step off Γ. The learned potential PET-MAD searched for distortions from 34 shaken starts, and PBEsol relaxed its lowest minimum. Each functional relaxed the atoms and the lattice itself, and went on downhill wherever a vibration at Γ was unstable, alone or with a strain, whose stiffness was taken from the learned potential. So only distortions with this cell's period were tried. Each other phase has its own search and relaxations, in a cell and on a k-mesh of its own. HSE06's energies are for the r²SCAN+rVV10 structures, as PBEsol's on a fine k-mesh plus the hybrid's change from it on a coarse one.", "definitions": "A formula unit is that of the undoped host, SrTiO₃, with its share of any added or missing atoms. Energies have no zero-point or thermal part, and no surfaces. A cell's framework is the bonds of the cations on Ti's sites, up to 1.3 times each one's mean length. The cell counts as its phase while it keeps most of the ideal framework's bonds, gains few others, and keeps roughly its shape, so it may be tilted, distorted, or rebuilt around a dopant. Coordinations are Hoppe's effective ones. Other compounds of these elements, which weren't tried, may lie lower.", "known_errors": ["These energies have no check against measurements for such oxides.", "No superlattice has a check against measurements.", "In four cases, finer k-meshes moved these energies by up to 1.5 meV per formula unit (6% of that difference), and HSE06's by up to 4 meV (1% of that one).", "The learned potential slightly favours polar forms. Of the first 135 cells that were searched again from another seed, two ended lower, by 1 and 4 meV per formula unit. "], "a_formula_unit_could_split_into": {"perovskite SrTiO₃": 0.75, "perovskite LaAlO₃": 0.25}, "its energy over the compounds into which it could split, in meV per formula unit": {"r²SCAN+rVV10": 38.3, "PBEsol": 30.6, "LDA": 28.5, "HSE06": 41.7, "methods_agree_on_the_sign": "yes"}, "each_phase_in_r²SCAN+rVV10": {"perovskite": {"space_group": "Pmma", "a_b_c_A": [3.865, 3.865, 3.873], "volume_per_formula_unit_A3": 57.87, "mean_bond_A_and_coordination": {"Sr": [2.727, 11.5], "La": [2.671, 11.3], "Ti": [1.945, 6.0], "Al": [1.921, 6.0]}, "framework's_bonds": {"ideal": 48, "lost": 0, "new": 0}, "largest_shift_from_an_ideal_site_A": 0.21, "HSE06_gap_eV": 3.65}, "perovskite SrTiO₃": {"space_group": "Cc", "a_b_c_A": [3.899, 3.899, 3.894], "volume_per_formula_unit_A3": 59.2, "mean_bond_A_and_coordination": {"Sr": [2.743, 11.7], "Ti": [1.949, 5.9]}, "framework's_bonds": {"ideal": 24, "lost": 0, "new": 0}, "largest_shift_from_an_ideal_site_A": 0.13, "HSE06_gap_eV": 3.49}, "perovskite LaAlO₃": {"space_group": "Imma", "a_b_c_A": [3.784, 3.775, 3.784], "volume_per_formula_unit_A3": 54.04, "mean_bond_A_and_coordination": {"La": [2.65, 11.4], "Al": [1.896, 6.0]}, "framework's_bonds": {"ideal": 24, "lost": 0, "new": 0}, "largest_shift_from_an_ideal_site_A": 0.18, "HSE06_gap_eV": 5.15}}, "run_times": ["a search with the learned potential PET-MAD, 3 runs (20 to 40 atoms): 97 to 183 s each on 16 vCPUs (AMD EPYC).", "PBEsol relaxation in VASP, 2 runs (40 atoms): 465 to 467 s each on 32 vCPUs (AMD EPYC).", "PBEsol forces on displaced atoms in VASP, 3 runs (40 atoms): 969 to 1,560 s each on 32 vCPUs (AMD EPYC, Intel Xeon).", "r²SCAN+rVV10 relaxation in VASP (40 atoms): 1,246 s on 32 vCPUs (AMD EPYC).", "PBEsol permittivity and Born charges by perturbation theory in VASP, 2 runs (40 atoms): 1,854 to 2,483 s each on 32 vCPUs (AMD EPYC).", "r²SCAN+rVV10 forces on displaced atoms in VASP, 3 runs (40 atoms): 766 to 1,092 s each on 32 vCPUs (AMD EPYC, Intel Xeon).", "r²SCAN+rVV10 relaxation under constant forces in VASP (40 atoms): 923 s on 32 vCPUs (AMD EPYC).", "r²SCAN+rVV10 levels on a fine mesh in VASP (40 atoms): 407 s on 32 vCPUs (Intel Xeon).", "PBEsol relaxation under constant forces in VASP (40 atoms): 507 s on 32 vCPUs (AMD EPYC).", "PBEsol levels on a fine mesh in VASP, 2 runs (40 atoms): 365 to 435 s each on 32 vCPUs (AMD EPYC).", "LDA relaxation in VASP, 2 runs (40 atoms): 402 to 613 s each on 32 vCPUs (AMD EPYC).", "LDA forces on displaced atoms in VASP, 5 runs (40 atoms): 253 to 1,188 s each on 32 vCPUs (AMD EPYC, Intel Xeon).", "LDA permittivity and Born charges by perturbation theory in VASP (40 atoms): 2,459 s on 32 vCPUs (AMD EPYC).", "LDA relaxation under constant forces in VASP (40 atoms): 431 s on 32 vCPUs (Intel Xeon).", "LDA levels on a fine mesh in VASP (40 atoms): 399 s on 32 vCPUs (AMD EPYC).", "HSE06 single point in VASP, 3 runs (20 to 40 atoms): 255 to 773 s each on 32 vCPUs (AMD EPYC, Intel Xeon).", "dielectric-dependent hybrid single point in VASP (40 atoms): 557 s on 32 vCPUs (AMD EPYC).", "PBEsol relaxation in VASP, 6 runs (20 atoms): 97 to 380 s each on 16 vCPUs (AMD EPYC, Intel Xeon).", "PBEsol forces on displaced atoms in VASP, 4 runs (20 atoms): 868 to 1,289 s each on 16 vCPUs (AMD EPYC, Intel Xeon).", "r²SCAN+rVV10 relaxation in VASP, 3 runs (20 atoms): 293 to 1,237 s each on 16 vCPUs (AMD EPYC).", "PBEsol permittivity and Born charges by perturbation theory in VASP, 2 runs (20 atoms): 805 to 1,308 s each on 16 vCPUs (AMD EPYC).", "r²SCAN+rVV10 forces on displaced atoms in VASP, 5 runs (20 atoms): 537 to 840 s each on 16 vCPUs (AMD EPYC).", "LDA relaxation in VASP, 2 runs (20 atoms): 229 to 856 s each on 16 vCPUs (AMD EPYC).", "LDA forces on displaced atoms in VASP, 3 runs (20 atoms): 135 to 360 s each on 16 vCPUs (AMD EPYC).", "PBEsol levels on a fine mesh in VASP, 2 runs (20 atoms): 130 to 176 s each on 16 vCPUs (AMD EPYC)."]}